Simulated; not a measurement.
{"series": "Sb clusters on bare β-Si₃N₄(0001)", "what_changes": "the number of atoms", "about": "These values are gathered from the members' own records, and the series may have further members that aren't given here. A pair of members is compared in the methods that have both. The methods disagree on it if two put it in opposite orders, each by more than any stated margin, and it's otherwise too close to tell if one is within that margin. Signs are counted likewise. A percentage is null where the mean size is within the margin. Agreement between methods doesn't show that they're right.", "quantities": [{"quantity": "heaped less flat, for the whole cluster (positive if flat is lower), in eV", "methods_and_checks": ["Slab DFT in our DFT code, on the lowest flat and heaped clusters that a search with learned potentials and DFT found. Each semilocal method relaxed those, and any hybrid's or VASP's values are single points. A positive binding is a gain. One that breaks or much stretches a bond of the slab counts as reacted, and is used only where no other was found, or where most clusters react. A cluster is heaped if an atom sits on top of others, or stands over 1.2 Å above one and clearly further from the slab, so an upright one counts. Any other is called flat, and can be tilted, puckered or even three-dimensional. Either may be a saddle. This method missed our own marks against measurements. In r²SCAN+rVV10, dimers' binding on metals had a median error of 47% (0.09 eV; always guessing the measured median gives 34%), too strong in 6 of 14, with the right sign in 10 of 11 changes over 0.1 eV. Lone atoms' binding, nearly all on metals, had a median error of 26% (0.53 eV; always guessing the measured median gives 15%), too strong in 21 of 26, with the right sign in 48 of 62 changes over 0.1 eV. Whether the flat cluster of six is the lower gave the observed wetting in 50 of 59 pairs, and wrongly said 'wets' in 9 and 'does not wet' in 0, while guessing that metals alone are wetted gets 50. No nitride, silica or passivated face was among these. The search can miss a form's lowest cluster, and the slab, its mesh or a sheet's cell can be too small. A search of twice the effort from another seed, on 25 random pairs whose surface mostly stays intact, ended over 0.1 eV lower for 8 of 129 structures and as much higher for 1 (by at most 1.2 eV, or 11% of that one's binding against free atoms). It found 6 forms that the first hadn't, and missed 3. With a denser mesh (and a metal one layer thicker) or a wider sheet, the binding per atom of 12 clusters of four against free atoms moved by at most 0.09 eV (2%). Heaped less flat moved by at most 0.11 eV (10% of its mean size), but for one case whose new search missed the lowest heap, by 2.0 eV."], "members": [{"member": "2 atoms", "r²SCAN+rVV10": 3.24, "PBEsol": 3.17, "rev-vdW-DF2": 3.11, "HSE06+D3(BJ)": 3.5}, {"member": "4 atoms", "note": "Its flat form's atoms differ in height by 1.0 Å, so that form isn't a level layer. Its own record lists doubts.", "r²SCAN+rVV10": -1.82, "PBEsol": -1.75, "rev-vdW-DF2": -1.75, "HSE06+D3(BJ)": -1.86}, {"member": "5 atoms", "note": "Its own record lists doubts.", "r²SCAN+rVV10": 0.7, "PBEsol": 0.84, "rev-vdW-DF2": 0.82}, {"member": "6 atoms", "note": "Its flat form's atoms differ in height by 0.8 Å, so that form isn't a level layer. Its own record lists doubts.", "r²SCAN+rVV10": 0.21, "PBEsol": 0.28, "rev-vdW-DF2": 0.41, "HSE06+D3(BJ)": 0.13}], "agreement": {"margin": 0.05, "all methods": {"on_each_member's_sign": {"agree": 4, "disagree": 0}, "on_each_pair's_order": {"agree": 6, "disagree": 0}}, "PBEsol against r²SCAN+rVV10": {"on_each_member's_sign": {"agree": 4, "disagree": 0}, "on_each_pair's_order": {"agree": 6, "disagree": 0}, "mean_difference": 0.0525, "mean_absolute_difference_as_percent_of_the_mean_size": 5.9, "mean_absolute_difference_in_changes_between_members_as_percent_of_their_mean_size": 4.0}, "rev-vdW-DF2 against r²SCAN+rVV10": {"on_each_member's_sign": {"agree": 4, "disagree": 0}, "on_each_pair's_order": {"agree": 6, "disagree": 0}, "mean_difference": 0.065, "mean_absolute_difference_as_percent_of_the_mean_size": 8.7, "mean_absolute_difference_in_changes_between_members_as_percent_of_their_mean_size": 6.6}, "HSE06+D3(BJ) against r²SCAN+rVV10": {"on_each_member's_sign": {"agree": 3, "disagree": 0}, "on_each_pair's_order": {"agree": 3, "disagree": 0}, "mean_difference": 0.0467, "mean_absolute_difference_as_percent_of_the_mean_size": 7.2, "mean_absolute_difference_in_changes_between_members_as_percent_of_their_mean_size": 6.7}}}, {"quantity": "binding of the last atom, against a lone adatom, in eV", "methods_and_checks": ["Slab DFT in our DFT code, on the lowest flat and heaped clusters that a search with learned potentials and DFT found. Each semilocal method relaxed those, and any hybrid's or VASP's values are single points. A positive binding is a gain. One that breaks or much stretches a bond of the slab counts as reacted, and is used only where no other was found, or where most clusters react. A cluster is heaped if an atom sits on top of others, or stands over 1.2 Å above one and clearly further from the slab, so an upright one counts. Any other is called flat, and can be tilted, puckered or even three-dimensional. Either may be a saddle. This method missed our own marks against measurements. In r²SCAN+rVV10, dimers' binding on metals had a median error of 47% (0.09 eV; always guessing the measured median gives 34%), too strong in 6 of 14, with the right sign in 10 of 11 changes over 0.1 eV. Lone atoms' binding, nearly all on metals, had a median error of 26% (0.53 eV; always guessing the measured median gives 15%), too strong in 21 of 26, with the right sign in 48 of 62 changes over 0.1 eV. Whether the flat cluster of six is the lower gave the observed wetting in 50 of 59 pairs, and wrongly said 'wets' in 9 and 'does not wet' in 0, while guessing that metals alone are wetted gets 50. No nitride, silica or passivated face was among these. The search can miss a form's lowest cluster, and the slab, its mesh or a sheet's cell can be too small. A search of twice the effort from another seed, on 25 random pairs whose surface mostly stays intact, ended over 0.1 eV lower for 8 of 129 structures and as much higher for 1 (by at most 1.2 eV, or 11% of that one's binding against free atoms). It found 6 forms that the first hadn't, and missed 3. With a denser mesh (and a metal one layer thicker) or a wider sheet, the binding per atom of 12 clusters of four against free atoms moved by at most 0.09 eV (2%). Heaped less flat moved by at most 0.11 eV (10% of its mean size), but for one case whose new search missed the lowest heap, by 2.0 eV."], "members": [{"member": "2 atoms", "r²SCAN+rVV10": 1.37, "PBEsol": 1.38, "rev-vdW-DF2": 1.47, "HSE06+D3(BJ)": 1.52}, {"member": "5 atoms", "note": "Its own record lists doubts.", "r²SCAN+rVV10": -0.56, "PBEsol": -0.48, "rev-vdW-DF2": -0.44}, {"member": "6 atoms", "note": "Its flat form's atoms differ in height by 0.8 Å, so that form isn't a level layer. Its own record lists doubts.", "r²SCAN+rVV10": 0.33, "PBEsol": 0.38, "rev-vdW-DF2": 0.5}], "agreement": {"margin": 0.05, "all methods": {"on_each_member's_sign": {"agree": 3, "disagree": 0}, "on_each_pair's_order": {"agree": 3, "disagree": 0}}, "PBEsol against r²SCAN+rVV10": {"on_each_member's_sign": {"agree": 3, "disagree": 0}, "on_each_pair's_order": {"agree": 3, "disagree": 0}, "mean_difference": 0.0467, "mean_absolute_difference_as_percent_of_the_mean_size": 6.2, "mean_absolute_difference_in_changes_between_members_as_percent_of_their_mean_size": 3.6}, "rev-vdW-DF2 against r²SCAN+rVV10": {"on_each_member's_sign": {"agree": 3, "disagree": 0}, "on_each_pair's_order": {"agree": 3, "disagree": 0}, "mean_difference": 0.13, "mean_absolute_difference_as_percent_of_the_mean_size": 17.3, "mean_absolute_difference_in_changes_between_members_as_percent_of_their_mean_size": 3.6}}}]}